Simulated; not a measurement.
{"formula": "Ba4RuRe2O12", "space_group": "R-3m", "property": "Bader charges", "method": {"name": "r²SCAN, with Bader's analysis of the density", "program": "our DFT code", "known_error": "In our tests on over 100 crystals, our DFT code's and VASP's mean charges of an element differed by 0.01 e in the median, and by about 0.3 e at most, in perchlorates, where our DFT code's match a calculation with all the electrons."}, "notes": ["Sites are numbered by element in the order of the structure's list, and are given only where an element's atoms differ by 0.05 e or more.", "A Bader charge is not an oxidation state: in a salt it's usually smaller, and in an alloy it also counts how the atoms share the space.", "Our own script averages the atoms' charges, and gives any maximum of the density on a bond between two like atoms of a non-metal or metalloid to those atoms.", "The values leave out spin–orbit coupling."], "structure": {"cell": {"a": 5.688, "c": 27.781}, "sites": [["Ba", "6c", 0, 0, 0.1322], ["Ba", "6c", 0, 0, 0.2906], ["Ru", "3a", 0, 0, 0], ["Re", "6c", 0, 0, 0.4175], ["O", "18h", 0.1563, 0.8437, 0.4533], ["O", "18h", 0.1606, 0.8394, 0.6242]], "relaxed_in": "r²SCAN", "starting_structure": "a guess, made by putting other elements into another crystal's structure, and relaxing or resizing it with learned potentials"}, "values": {"mean_charges_e": {"Ba": 1.63, "Ru": 1.5, "Re": 2.94, "O": -1.16}, "charges_of_unlike_sites_e": {"O1": -1.11, "O2": -1.2}, "mean_basin_volumes_Å3": {"Ba": 21.1, "Ru": 11.9, "Re": 8.8, "O": 12.1}}, "ground_state": {"method": "r²SCAN", "program": "our DFT code", "energy_above_hull_meV_per_atom": 0, "magnetic_order": "none"}, "notes_on_the_results": {"notes": ["The remaining notes are on the crystal's structure and ground state.", "At its size, the gap in r²SCAN is typically 20 to 40% too narrow, by our tests, and can be under half the real one."]}, "run_times": {"this_property": ["Our DFT code, r²SCAN single point with Bader charges (19 atoms, 196 k-points): 48 s on 4 vCPUs (Intel Xeon)."]}}